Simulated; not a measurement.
{"formula": "Mn6ZnGe6", "space_group": "P6/mmm", "property": "Bader charges", "method": {"name": "r²SCAN, with Bader's analysis of the density", "program": "our DFT code", "known_error": "In our tests on over 100 crystals, our DFT code's and VASP's mean charges of an element differed by 0.01 e in the median, and by about 0.3 e at most, in perchlorates, where our DFT code's match a calculation with all the electrons."}, "notes": ["Sites are numbered by element in the order of the structure's list, and are given only where an element's atoms differ by 0.05 e or more.", "A Bader charge is not an oxidation state: in a salt it's usually smaller, and in an alloy it also counts how the atoms share the space.", "Our own script averages the atoms' charges, and gives any maximum of the density on a bond between two like atoms of a non-metal or metalloid to those atoms.", "Electrons between the atoms, as in an electride, count as an atom's unless the density has a maximum there.", "The remaining notes are on the crystal's structure and ground state.", "r²SCAN can give a metal moments that are too large, or that the real one lacks, and can choose the wrong order."], "caution": "The crystal's structure or ground state is in some doubt; see the notes after the results.", "values": {"mean_charges_e": {"Mn": 0.35, "Zn": 0.36, "Ge": -0.41}, "charges_of_unlike_sites_e": {"Ge1": -0.53, "Ge2": -0.28, "Ge3": -0.42}, "mean_basin_volumes_Å3": {"Mn": 11.4, "Zn": 13.9, "Ge": 17.6}}, "structure": {"cell": {"a": 5.15, "c": 8.177}, "sites": [["Mn", "6i", 0.5, 0, 0.2509], ["Zn", "1a", 0, 0, 0], ["Ge", "2c", "1/3", "2/3", 0], ["Ge", "2d", "1/3", "2/3", 0.5], ["Ge", "2e", 0, 0, 0.3107]], "relaxed_in": "r²SCAN", "starting_structure": "a guess, made by putting other elements into another crystal's structure, and relaxing or resizing it with learned potentials"}, "ground_state": {"method": "r²SCAN", "program": "our DFT code", "energy_above_hull_meV_per_atom": 102, "magnetic_order": "ferromagnetic", "kind_of_order_is_decided_in_this_method": false}, "notes_on_the_results": {"notes": ["The remaining notes are on the crystal's structure and ground state.", "The magnetic order is undecided, since the lowest states are too close to rank with confidence."]}, "run_times": {"this_property": ["Our DFT code, r²SCAN single point with Bader charges (13 atoms, 600 k-points, spin-polarised): 69 s on 16 vCPUs (Intel Xeon)."]}}